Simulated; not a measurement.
{"formula": "Sr2SnGe2", "space_group": "Cmmm", "property": "Bader charges", "method": {"name": "r²SCAN, with Bader's analysis of the density", "program": "our DFT code", "known_error": "In our tests on over 100 crystals, our DFT code's and VASP's mean charges of an element differed by 0.01 e in the median, and by about 0.3 e at most, in perchlorates, where our DFT code's match a calculation with all the electrons."}, "notes": ["A Bader charge is not an oxidation state: in a salt it's usually smaller, and in an alloy it also counts how the atoms share the space.", "Our own script averages the atoms' charges, and gives any maximum of the density on a bond between two like atoms of a non-metal or metalloid to those atoms.", "Electrons between the atoms, as in an electride, count as an atom's unless the density has a maximum there.", "The values leave out spin–orbit coupling."], "caution": "The crystal's structure or ground state is in some doubt; see the notes after the results.", "values": {"mean_charges_e": {"Sr": 1.35, "Sn": -0.9, "Ge": -0.89}, "mean_basin_volumes_Å3": {"Sr": 20.6, "Sn": 42.3, "Ge": 28.8}}, "structure": {"cell": {"a": 4.022, "b": 14.984, "c": 4.685}, "sites": [["Sr", "4i", 0, 0.1283, 0], ["Sn", "2c", 0.5, 0, 0.5], ["Ge", "4j", 0, 0.3, 0.5]], "relaxed_in": "r²SCAN", "starting_structure": "a guess, made by putting other elements into another crystal's structure, and relaxing or resizing it with learned potentials"}, "ground_state": {"method": "r²SCAN", "program": "our DFT code", "energy_above_hull_meV_per_atom": 36, "magnetic_order": "none"}, "repeats": [{"of": "Bader's analysis", "report": ["The program critic2 divided VASP's r²SCAN density of our DFT code's structure among the atoms by Bader's method.", "Bader charges, in e, as each element's mean: Sr +1.34, Sn −0.90 and Ge −0.89."]}], "notes_on_the_results": {"notes": ["The remaining notes are on the crystal's structure and ground state.", "Learned potentials relaxed some other structures of this formula and put them higher, and DFT didn't calculate them, so one may still be lower."]}, "run_times": {"this_property": ["Our DFT code, r²SCAN single point with Bader charges (5 atoms, 672 k-points): 18 s on 4 vCPUs (AMD EPYC)."]}}